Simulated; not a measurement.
{"formula": "NiPS", "space_group": "Pbcn", "property": "effective masses", "method": {"name": "r²SCAN+rVV10 without spin–orbit coupling or phonons, as the bare bands' conductivity masses, averaged over each edge's carriers at 300 K", "program": "The DFT code and BoltzTraP2 26.3.1"}, "notes": ["The layers lie in the bc plane.", "A carrier's mass is the harmonic mean over directions.", "The distance to the next band is the least at one k-point, among the states within 0.1 eV of the edge.", "Coordinates of k are in the reciprocal axes of the conventional cell."], "caution": "Some of these results are doubtful; see the notes after them.", "structure": {"cell": {"a": 12.76, "b": 5.399, "c": 5.436}, "sites": [["Ni", "8d", 0.1179, 0.2499, 0.1482], ["P", "8d", 0.0859, 0.1214, 0.7786], ["S", "8d", 0.1528, 0.375, 0.5215]], "relaxed_in": "r²SCAN+rVV10", "starting_structure": "a guess, made by putting other elements into another crystal's structure, and relaxing or resizing it with learned potentials"}, "values": {"electron_mass_mₑ": 1.4, "electron_masses_by_direction_mₑ": {"along c": 0.9, "along b": 1.3, "along a": 3.5}, "electron_mass_within_layers_mₑ": 1.1, "electron_density_of_states_mass_mₑ": 1.8, "effective_density_of_conduction_states_at_300_K_per_cm3": 6.2e+19, "conduction_bottom_at": "Γ", "distance_to_the_next_conduction_band_eV": 0.0, "hole_mass_mₑ": 3.9, "hole_masses_by_direction_mₑ": {"along a": 2.1, "along c": 4.6, "along b": 13}, "hole_mass_within_layers_mₑ": 6.8, "hole_density_of_states_mass_mₑ": 7.4, "effective_density_of_valence_states_at_300_K_per_cm3": 5e+20, "valence_top_at": "near k = (0, 0, 0.26)", "distance_to_the_next_valence_band_eV": 0.0}, "ground_state": {"method": "r²SCAN+rVV10", "program": "dft", "energy_above_hull_meV_per_atom": 3, "magnetic_order": "none"}, "notes_on_the_results": {"notes": ["HSE06 puts the valence top at zone-boundary point k = (0, 0.5, 0), so the holes' masses may differ from these.", "The gap of these bands, 0.68 eV, is well under HSE06's with spin–orbit coupling, 1.93, but HSE06 can overstate the gaps of such compounds, so either may be the nearer.", "The remaining notes are on the crystal's structure and ground state.", "At its size, the gap in r²SCAN+rVV10 is typically 20 to 40% too narrow, by our tests, and can be under half the real one."], "on_the_method": {"known_error": "We have no test on bands as narrow as its holes', whose masses depend strongly on the functional, and whose real carriers often hop as small polarons."}}, "run_times": {"this_property": ["r²SCAN+rVV10 single point with band energies, 7 runs (24 atoms, 60 k-points): from 8 s (bands at 2 k-points) to 54 s (bands at 320 k-points) on 16 vCPUs (AMD EPYC), summing to 3.1 min.", "BoltzTraP2, band interpolation and Boltzmann transport (24 atoms, 15 bands, 577 irreducible k-points): 29 s on 4 vCPUs (Intel Xeon).", "Together these used 51 vCPU-minutes."]}}